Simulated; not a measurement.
{"material": "amorphous Sb₁₃Ge₁₂As₆Se₆₉", "family": "chalcogenide glasses", "design": {"Ge": 12, "As": 6, "Sb": 13, "Si": 0, "Ga": 0, "chalcogens": {"Se": 100}}, "nominal_atomic_percent": {"Sb": 13, "Ge": 12, "As": 6, "Se": 69.0}, "method": "One small cell of this glass, which a learned potential quenched from the melt. r²SCAN-D3 in the DFT code relaxed the atoms without spin, in a cell whose volume the potential had set, and HSE06 was run on the result. A gap lies between a cell's highest filled and lowest empty levels at Γ. The gap without tail states leaves about four orbitals per hundred atoms out of each band. The formation energy is from the elements' crystals, with no correction. The quench is many orders of magnitude faster than any real melt's, and the glass has no hydrogen or pores, so a deposited film may be denser or lighter. This composition may crystallise or unmix when it is really melted. In tests r²SCAN-D3 lowered the potential's resting cells by 20 to 75 meV/atom, so the potential's structures are approximate.", "check_against_measurements": "None of these values has been checked against measurements.", "atoms_in_the_cell": {"As": 5, "Ge": 10, "Sb": 11, "Se": 57}, "shows_crystalline_order": false, "formation_energy_ev_per_atom": -0.124, "relaxation": {"converged": true, "steps": 19, "energy_change_ev": -1.894, "largest_force_left_ev_per_angstrom": 0.041}, "structure_from_the_learned_potential": {"cubic_cell_side_angstrom": 13.725, "positions_angstrom": {"As": [[8.552, 11.839, 8.333], [10.472, 7.415, 8.244], [5.509, 11.28, 11.651], [5.814, 6.679, 11.097], [13.562, 5.939, 7.158]], "Ge": [[2.124, 8.582, 5.616], [12.161, 1.665, 2.201], [5.981, 9.327, 8.429], [3.185, 1.231, 7.122], [7.622, 0.038, 12.937], [4.767, 8.038, 3.379], [2.607, 5.337, 11.711], [8.42, 1.545, 7.259], [5.399, 2.057, 5.108], [3.961, 3.112, 10.051]], "Sb": [[4.836, 12.956, 0.981], [11.167, 7.437, 13.63], [7.122, 5.847, 7.012], [10.858, 12.466, 13.672], [10.072, 3.653, 0.368], [12.008, 3.336, 5.377], [1.003, 12.436, 1.211], [0.971, 7.035, 2.944], [10.361, 2.353, 10.591], [2.449, 1.262, 3.219], [7.709, 6.409, 3.102]], "Se": [[0.477, 10.839, 7.96], [9.113, 12.444, 11.695], [6.811, 8.741, 2.415], [12.189, 2.119, 13.617], [6.865, 1.148, 9.021], [3.048, 8.04, 1.731], [4.527, 11.239, 8.329], [4.917, 2.083, 2.77], [6.237, 3.416, 9.341], [1.913, 1.087, 0.684], [5.345, 5.791, 3.995], [2.231, 6.248, 5.109], [4.616, 10.541, 0.016], [3.487, 11.017, 10.426], [10.472, 4.722, 11.623], [9.929, 2.163, 2.733], [5.298, 0.113, 12.153], [3.787, 3.385, 6.263], [3.897, 3.47, 12.4], [0.351, 9.234, 4.197], [3.715, 7.407, 12.095], [3.147, 0.963, 9.477], [1.414, 11.957, 6.11], [10.073, 3.041, 8.04], [7.386, 6.871, 12.948], [7.632, 2.794, 5.35], [5.006, 7.301, 7.683], [7.412, 12.921, 1.398], [10.817, 10.986, 8.625], [13.658, 7.539, 12.795], [12.197, 6.002, 9.196], [10.478, 9.116, 9.985], [12.994, 2.163, 10.284], [0.514, 5.261, 12.858], [7.733, 10.018, 6.991], [12.87, 13.637, 9.767], [7.161, 5.018, 0.581], [2.745, 12.321, 3.194], [0.252, 3.554, 7.027], [1.69, 8.816, 7.95], [4.197, 9.626, 5.057], [11.584, 9.208, 1.808], [12.521, 10.952, 12.31], [12.717, 13.134, 2.77], [8.566, 6.265, 9.146], [11.348, 5.636, 1.715], [0.276, 12.633, 11.613], [8.539, 7.358, 5.477], [11.875, 5.919, 5.418], [9.712, 10.522, 1.267], [2.45, 4.837, 9.386], [0.976, 0.564, 6.449], [9.227, 13.204, 6.465], [13.623, 3.239, 3.268], [6.746, 8.913, 10.659], [8.0, 2.315, 12.655], [4.866, 13.662, 6.01]]}}, "structure_relaxed_by_dft": {"cubic_cell_side_angstrom": 13.725, "positions_angstrom": {"As": [[8.484, 12.095, 8.263], [10.432, 7.8, 8.009], [4.964, 11.109, 12.217], [6.272, 6.755, 11.003], [13.33, 6.22, 6.915]], "Ge": [[2.278, 8.515, 5.549], [12.231, 1.928, 2.14], [6.067, 9.441, 8.525], [3.144, 1.092, 7.29], [7.454, 13.331, 13.393], [4.627, 7.926, 3.015], [3.006, 5.368, 11.882], [8.367, 1.666, 7.105], [5.184, 2.052, 5.131], [4.224, 3.155, 10.106]], "Sb": [[4.448, 13.193, 1.318], [11.518, 7.495, 13.154], [6.991, 6.132, 6.707], [10.61, 12.239, 0.241], [10.022, 3.481, 0.002], [12.293, 3.273, 5.324], [0.823, 12.393, 1.607], [0.773, 7.025, 2.989], [10.551, 1.919, 10.135], [2.039, 1.405, 3.46], [7.74, 6.677, 2.836]], "Se": [[0.204, 10.391, 7.799], [8.791, 11.814, 12.18], [6.496, 8.746, 1.847], [12.27, 1.996, 13.54], [7.036, 1.224, 9.032], [2.775, 7.788, 1.562], [4.83, 11.459, 8.764], [4.498, 2.302, 2.879], [6.515, 3.493, 9.495], [1.713, 1.008, 0.861], [5.415, 5.765, 3.638], [2.243, 6.195, 4.992], [3.443, 10.948, 0.349], [3.328, 10.983, 10.494], [10.403, 4.244, 11.204], [10.082, 2.634, 2.723], [5.369, 13.539, 12.213], [3.573, 3.26, 6.41], [4.079, 3.331, 12.475], [0.327, 9.216, 4.387], [4.293, 7.307, 12.327], [3.314, 1.028, 9.64], [0.706, 11.961, 6.105], [10.126, 3.091, 7.789], [8.001, 6.792, 12.764], [7.426, 2.793, 5.21], [4.978, 7.475, 7.881], [7.012, 12.494, 1.83], [10.765, 11.349, 8.513], [0.419, 7.57, 12.902], [12.089, 6.367, 9.002], [10.535, 9.442, 9.809], [13.172, 1.915, 10.151], [0.933, 5.257, 13.007], [7.641, 10.268, 6.953], [13.636, 13.369, 9.876], [7.535, 4.805, 0.129], [2.745, 12.356, 3.38], [0.222, 3.899, 7.222], [2.115, 9.011, 7.885], [4.312, 9.452, 4.799], [11.943, 8.914, 1.599], [12.224, 10.943, 12.392], [12.734, 13.587, 3.237], [8.65, 6.359, 8.705], [11.234, 5.569, 1.071], [0.328, 12.329, 11.942], [8.256, 7.741, 5.209], [11.603, 5.756, 5.248], [10.0, 10.196, 1.806], [2.866, 4.998, 9.516], [0.861, 0.489, 6.803], [9.143, 13.311, 6.303], [0.094, 3.54, 3.058], [6.976, 9.02, 10.685], [7.95, 1.859, 13.048], [4.771, 13.605, 6.027]]}}, "run_times": ["a learned potential's quench at 0.5 K/ps in LAMMPS, 4 melts to a run, 4 runs (400 atoms): 7,267 to 7,299 s each on 4 vCPUs (AMD EPYC).", "a learned potential's quench of 6 small cells in LAMMPS (83 atoms): 319 s on 4 vCPUs (AMD EPYC).", "r²SCAN-D3 relaxation, 6 runs (79 to 83 atoms): 267 to 643 s each on 16 vCPUs (AMD EPYC, Intel Xeon).", "r²SCAN-D3 single point, 6 runs (79 to 83 atoms): 8 to 34 s each on 16 vCPUs (AMD EPYC, Intel Xeon).", "HSE06 single point, 6 runs (79 to 83 atoms): 30 to 49 s each on 16 vCPUs (AMD EPYC, Intel Xeon)."]}